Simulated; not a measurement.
{"property": "cleavage with guests", "host": "NiAl", "host_structure": "B2", "plane": "(1 1 0)", "guest": "O between sites", "coverage": "2.16 per nm², which is 1 in 4 of the plane's own cells", "series": ["The cleavage of B2 NiAl on (1 1 0), with guests between sites, 1 in 4 cells", "The cleavage of B2 NiAl on (1 1 0), with O between sites"], "definition": "The guests lie in an ordered sheet at the cut. The work of separation is the energy to part the crystal at a cut, per unit area, and so is the sum of the two new faces' energies. The rigid one moves the two sides apart with no atom relaxed, and the traction is its slope with the opening. The relaxed work's change for each guest is the guest's energy on the new face less that in the crystal, which is the segregation energy in Rice and Wang's theory of embrittlement. A negative one weakens the crystal. The number of guests is fixed, as in a fast fracture, and every cell is neutral. The relaxed work takes them from their lowest form in the crystal to their lowest on a face, and the rigid one parts the crystal as it has relaxed around them. The rigid values are those of one cut. The cut one layer further along, or one that leaves the guests on the other half, can be weaker. Other defects of the same atoms in the crystal, such as a guest on a host atom's site, with that atom pushed out, weren't searched, and may be lower. The z axis is the plane's normal, so a slab's upper face is (1 1 0).", "method": "r²SCAN in VASP 6.6.1 (a patched build), on 56 sites that are 14.2 Å thick, in a cell of 7.01 × 7.01 Å at 71°, with about 12.5 Å of vacuum once they're apart. The learned potential PET-MAD ranked the plane's cuts, of which r²SCAN's lowest was taken, and searched the clean faces for a reconstruction in this cell. It then relaxed the guest from a grid over the faces and from just under them, and from the crystal's empty spheres near the cut, in 196 relaxations. r²SCAN relaxed the lowest forms, and every value and structure here is DFT's. In the crystal the plane's lattice and the cell's lean were held, and its height relaxed on the coarser mesh, so the traction at no opening isn't quite zero. The guest was given no moment of its own in its relaxations. In the guest's relaxations, the host's own atoms were given moments only on a face whose clean form has some. Proposed forms in which a layer peels off were left out, since in a metastable crystal they begin another phase. So were clean faces on which the search's heat or hard shakes had put an atom on another element's site, or sunk one metal below another, which takes diffusion. The slab's middle, with 8 of its atoms, was held as in the crystal. The rest was relaxed on 15 k-points, and the energy is on 36 k-points, with Methfessel–Paxton smearing of 0.2 eV and, where its faces differ, a dipole correction. A relaxation had that only if the slab has a gap and its two vacuum levels differ by over 1 eV. The closed cell has the same points in the plane, and its cut was opened by lengthening its third vector, with fewer points along that as it opens, which can move the curve's tail by up to 3% of the work. All values are from plane waves to 600 eV and the PAW datasets Ni_sv_GW, Al and O_GW_new. Stresses were corrected for the basis's Pulay stress. Moments, parallel on each face, were tried on any d elements among the atoms that lose bonds. A magnetic state is given if it's over 4 meV lower, so where moments are just setting in, a traction can be too high by a few per cent of the peak. PBEsol, RPBE and r²SCAN+rVV10 repeated the key energies, and the traction at r²SCAN's peak, as single points on its structures, strained to their own lattices, but for r²SCAN+rVV10, which is on r²SCAN's. The other functionals had the starting moments of r²SCAN's magnetic states, and tried no others. Bader's charges are from critic2. Neighbours are listed out to 3.02 Å, or to 1.22 times the nearest one's distance if that is more, and gaps are those on the k-mesh. There is no spin–orbit coupling, zero-point motion or temperature.", "known_errors": "Values of this sort haven't been checked against measurements. In a few tests, a finer k-mesh, a thicker slab or single points in a second code, our DFT code, moved a guest's change in the relaxed work by about 0.01 eV, or under 1% of its cell's work. A harder search of 9 random cases moved none by over 0.01 eV. Those forms are included, but a face, or a guest on a site, may have a lower one too. The changes in the rigid work and the traction depend far more on the guest's form, and on how it lies to the cut: with N in AlN, two equally low forms give the first as 0.0 and −1.0 eV. ", "change_in_the_relaxed_work_eV_per_guest": {"r2SCAN": -2.69, "PBEsol": -2.61, "RPBE": -2.57, "r2SCAN+rVV10": -2.65}, "agreement_on_that_change": "The methods agree on the sign. They span 0.12 eV, or 5% of their mean size.", "change_in_the_relaxed_work_percent": {"r2SCAN": -26.2, "PBEsol": -24.9, "RPBE": -29.7, "r2SCAN+rVV10": -22.7}, "change_in_the_rigid_work_eV_per_guest": {"r2SCAN": -0.91, "PBEsol": -0.93, "RPBE": -1.0, "r2SCAN+rVV10": -0.86}, "change_in_the_peak_traction_percent": {"r2SCAN": -4.4, "PBEsol": -4.8, "RPBE": -6.0, "r2SCAN+rVV10": -4.0}, "agreement_on_the_traction's_change": "The methods agree on the sign. They span 2 percentage points, or 42% of their mean size.", "relaxed_work_of_separation_J_per_m2": {"with_guests": {"r2SCAN": 2.62, "PBEsol": 2.72, "RPBE": 2.02, "r2SCAN+rVV10": 3.12}, "clean": {"r2SCAN": 3.55, "PBEsol": 3.62, "RPBE": 2.88, "r2SCAN+rVV10": 4.03}}, "peak_traction_GPa": {"with_guests": {"r2SCAN": 26.8, "PBEsol": 25.7, "RPBE": 21.5, "r2SCAN+rVV10": 27.9}, "clean": {"r2SCAN": 28.0, "PBEsol": 27.0, "RPBE": 22.9, "r2SCAN+rVV10": 29.0}}, "cut": {"bonds_broken_in_the_cell": "16 Ni–Al of 2.48 Å, 8 Ni–Ni of 2.86 Å, 8 Al–Al of 2.86 Å", "outermost_atoms": "4 Ni + 4 Al on both faces", "gap_between_its_atomic_planes_ang": 2.02}, "perfect_crystal_r2SCAN": {"space_group": "Pm-3m (221)", "conventional_cell_to_which_the_indices_refer": {"a_ang": 2.86}, "atoms": [{"element": "Ni", "neighbours_ang": "8 Al at 2.477, 6 Ni at 2.860", "bader_charge_e": -1.86}, {"element": "Al", "neighbours_ang": "8 Ni at 2.477, 6 Al at 2.860", "bader_charge_e": 1.86}]}, "guest_in_the_crystal_r2SCAN": {"distance_from_the_cut's_middle_ang": 0.0, "neighbours_ang": "2 Al at 1.730, 4 Ni at 2.176", "bader_charge_e": -1.55, "expansion_along_the_normal_on_the_coarser_mesh_ang": 0.13, "that_on_the_finer_mesh_estimated_from_its_remaining_stress_ang": 0.15, "starts_on_the_coarser_mesh": [{"start": "one of the search's", "ended": "as the one given"}, {"start": "one of the search's", "energy_eV": 0.01}, {"start": "a shake of the best", "energy_eV": 0.0}], "structure": {"cell_ang": [[5.721, -4.045, 0.0], [5.721, 4.045, 0.0], [0.0, -2.023, 14.287]], "atoms_ang": ["Ni 0.006 2.022 1.007", "Al -1.406 0.015 1.038", "Ni 0.016 4.075 3.109", "Al -1.393 2.046 3.089", "Ni 0.023 6.079 5.137", "Al -1.417 4.064 5.116", "Ni 0.026 8.102 7.141", "Al -1.404 6.079 7.141", "Ni 0.023 10.124 9.144", "Al -1.392 8.095 9.165", "Ni 0.016 12.128 11.172", "Al -1.415 10.112 11.192", "Ni 0.006 14.181 13.274", "Al -1.402 12.143 13.244", "Ni 2.907 2.022 1.007", "Al 1.456 0.039 1.030", "Ni 2.896 4.075 3.109", "Al 1.456 2.002 3.107", "Ni 2.890 6.079 5.137", "Al 1.456 4.064 5.120", "Ni 2.886 8.102 7.141", "Al 1.456 6.082 7.150", "Ni 2.890 10.124 9.144", "Al 1.456 8.100 9.167", "Ni 2.896 12.128 11.172", "Al 1.456 10.106 11.170", "Ni 2.907 14.181 13.274", "Al 1.456 12.338 13.039", "Ni 5.660 2.109 1.117", "Al 4.319 0.015 1.038", "Ni 5.750 4.064 3.068", "Al 4.306 2.046 3.089", "Ni 5.745 6.094 5.106", "Al 4.329 4.064 5.116", "Ni 5.747 8.102 7.141", "Al 4.317 6.079 7.141", "Ni 5.745 10.109 9.175", "Al 4.304 8.095 9.165", "Ni 5.750 12.140 11.214", "Al 4.328 10.112 11.192", "Ni 5.660 14.094 13.164", "Al 4.315 12.143 13.244", "Ni 8.694 2.109 1.117", "Al 7.177 -0.179 1.242", "Ni 8.605 4.064 3.068", "Al 7.177 2.052 3.111", "Ni 8.609 6.094 5.106", "Al 7.177 4.059 5.114", "Ni 8.607 8.102 7.141", "Al 7.177 6.077 7.131", "Ni 8.609 10.109 9.175", "Al 7.177 8.095 9.161", "Ni 8.605 12.140 11.214", "Al 7.177 10.156 11.174", "Ni 8.694 14.094 13.164", "Al 7.177 12.120 13.251", "O 7.177 -1.000 14.284"]}}, "guest_on_a_face_r2SCAN": {"face": "upper", "height_over_the_host's_outermost_atom_ang": 0.93, "neighbours_ang": "2 Al at 1.800, 1 Ni at 1.959, 1 Ni at 2.952", "bader_charge_e": -1.52, "work_function_eV": {"upper_face": 5.01, "lower_face": 4.85}, "starts_on_the_coarser_mesh": [{"start": "one of the search's", "ended": "as the one given"}, {"start": "one of the search's", "energy_eV": 0.86, "face": "upper", "height_over_the_host's_outermost_atom_ang": 0.66, "neighbours_ang": "2 Ni at 1.956, 2 Al at 1.968, 1 Al at 2.851"}, {"start": "one of the search's", "energy_eV": 0.64, "ended": "before it had converged", "face": "upper", "height_over_the_host's_outermost_atom_ang": 0.94, "neighbours_ang": "1 Al at 1.756, 2 Ni at 1.938"}, {"start": "a shake of the best", "energy_eV": 0.0}], "structure": {"cell_ang": [[5.721, -4.045, 0.0], [5.721, 4.045, 0.0], [0.0, 0.0, 24.6]], "atoms_ang": ["Ni 0.003 1.987 6.355", "Al -1.433 -0.034 6.171", "Ni 0.002 4.013 8.297", "Al -1.430 1.992 8.256", "Ni 0.002 6.045 10.272", "Al -1.430 4.026 10.300", "Ni 0.000 8.091 12.318", "Al -1.430 6.068 12.318", "Ni 0.007 10.124 14.364", "Al -1.430 8.094 14.350", "Ni -0.054 12.182 16.360", "Al -1.443 10.129 16.345", "Ni 0.049 14.244 18.252", "Al -1.437 12.184 18.552", "Ni 2.860 1.986 6.353", "Al 1.429 -0.035 6.173", "Ni 2.860 4.013 8.300", "Al 1.431 1.991 8.259", "Ni 2.860 6.050 10.267", "Al 1.432 4.025 10.303", "Ni 2.860 8.091 12.318", "Al 1.430 6.068 12.318", "Ni 2.860 10.110 14.380", "Al 1.433 8.094 14.330", "Ni 2.860 12.122 16.388", "Al 1.432 10.149 16.390", "Ni 2.860 14.145 18.230", "Al 1.383 12.227 18.472", "Ni 5.717 1.987 6.355", "Al 4.292 -0.035 6.173", "Ni 5.719 4.013 8.297", "Al 4.289 1.991 8.259", "Ni 5.719 6.045 10.272", "Al 4.288 4.025 10.303", "Ni 5.721 8.091 12.318", "Al 4.290 6.068 12.318", "Ni 5.713 10.124 14.364", "Al 4.288 8.094 14.330", "Ni 5.774 12.182 16.360", "Al 4.289 10.149 16.390", "Ni 5.672 14.244 18.252", "Al 4.337 12.227 18.472", "Ni 8.581 1.988 6.353", "Al 7.153 -0.034 6.171", "Ni 8.581 4.012 8.294", "Al 7.151 1.992 8.256", "Ni 8.581 6.044 10.275", "Al 7.151 4.026 10.300", "Ni 8.581 8.091 12.318", "Al 7.151 6.068 12.318", "Ni 8.581 10.097 14.340", "Al 7.150 8.094 14.350", "Ni 8.581 12.146 16.335", "Al 7.164 10.129 16.345", "Ni 8.581 14.359 18.333", "Al 7.157 12.184 18.552", "O 2.860 0.636 19.482"]}}, "clean_slab_r2SCAN": {"work_function_eV": 4.87, "largest_move_from_the_crystal's_sites_ang": 0.11}, "rigid_opening_with_guests_r2SCAN": {"columns": ["opening_ang", "energy_J_per_m2", "traction_GPa"], "rows": ["0 | 0.0 | -0.57", "0.25 | 0.316 | 21.6", "0.45 | 0.81 | 26.5", "0.5 | 0.942 | 26.8", "0.65 | 1.335 | 25.5", "0.9 | 1.92 | 21.0", "1.4 | 2.717 | 11.3", "2.2 | 3.212 | 3.15", "apart | 3.431 | –"]}, "rigid_opening_clean_r2SCAN": {"columns": ["opening_ang", "energy_J_per_m2", "traction_GPa"], "rows": ["0 | 0.0 | 0.17", "0.25 | 0.322 | 21.9", "0.45 | 0.831 | 27.7", "0.52 | 1.025 | 28.0", "0.65 | 1.386 | 27.3", "0.9 | 2.027 | 23.4", "1.4 | 2.935 | 13.7", "2.2 | 3.5 | 3.41", "apart | 3.744 | –"]}, "run_times": ["r²SCAN relaxation of the crystal, in VASP (2 atoms): 230 s on 16 vCPUs (AMD EPYC).", "a search of cuts and their faces on the learned potential PET-MAD (14 atoms): 77 s on 16 vCPUs (AMD EPYC).", "r²SCAN relaxation of a slab, in VASP (14 atoms): 1,736 s on 16 vCPUs (AMD EPYC).", "r²SCAN trial of moments, in VASP (14 atoms): 523 s on 16 vCPUs (AMD EPYC).", "r²SCAN relaxation of a slab, from a shake, in VASP (14 atoms): 1,610 s on 16 vCPUs (AMD EPYC).", "a search of faces in a wider cell on the learned potential PET-MAD (56 atoms): 253 s on 16 vCPUs (Intel Xeon).", "r²SCAN relaxation of a slab, in VASP, 9 runs (56 to 57 atoms): 1,291 to 9,855 s each on 32 vCPUs (AMD EPYC, Intel Xeon).", "r²SCAN trial of moments, in VASP (56 atoms): 5,514 s on 32 vCPUs (Intel Xeon).", "r²SCAN relaxation of a slab, from a shake, in VASP, 2 runs (56 to 57 atoms): 6,139 to 6,386 s each on 32 vCPUs (AMD EPYC).", "a search of a guest's sites on the learned potential PET-MAD (56 atoms): 213 s on 16 vCPUs (AMD EPYC).", "r²SCAN single point of the closed cell, in VASP, 3 runs (56 to 57 atoms): 1,421 to 3,356 s each on 32 vCPUs (AMD EPYC, Intel Xeon).", "r²SCAN single point of a slab, in VASP, 4 runs (56 to 57 atoms): 3,327 to 11,393 s each on 32 vCPUs (AMD EPYC).", "r²SCAN single point of a partly opened cut, in VASP, 14 runs (56 to 57 atoms): 1,970 to 10,158 s each on 32 vCPUs (AMD EPYC, Intel Xeon).", "PBEsol relaxation of the crystal, in VASP (2 atoms): 21 s on 16 vCPUs (AMD EPYC).", "PBEsol single point of the closed cell, in VASP, 2 runs (56 to 57 atoms): 2,285 to 3,093 s each on 32 vCPUs (AMD EPYC, Intel Xeon).", "PBEsol single point of a slab, in VASP, 4 runs (56 to 57 atoms): 1,531 to 2,774 s each on 32 vCPUs (AMD EPYC).", "PBEsol single point of a partly opened cut, in VASP, 2 runs (56 to 57 atoms): 1,914 to 4,429 s each on 32 vCPUs (AMD EPYC).", "RPBE relaxation of the crystal, in VASP (2 atoms): 35 s on 16 vCPUs (AMD EPYC).", "RPBE single point of the closed cell, in VASP, 2 runs (56 to 57 atoms): 1,835 to 2,940 s each on 32 vCPUs (AMD EPYC, Intel Xeon).", "RPBE single point of a slab, in VASP, 4 runs (56 to 57 atoms): 2,106 to 4,153 s each on 32 vCPUs (AMD EPYC, Intel Xeon).", "RPBE single point of a partly opened cut, in VASP, 2 runs (56 to 57 atoms): 2,249 to 2,282 s each on 32 vCPUs (AMD EPYC).", "r²SCAN+rVV10 single point of the closed cell, in VASP, 2 runs (56 to 57 atoms): 1,613 to 2,724 s each on 32 vCPUs (AMD EPYC).", "r²SCAN+rVV10 single point of a slab, in VASP, 4 runs (56 to 57 atoms): 2,456 to 5,985 s each on 32 vCPUs (AMD EPYC, Intel Xeon).", "r²SCAN+rVV10 single point of a partly opened cut, in VASP, 2 runs (56 to 57 atoms): 2,218 to 2,231 s each on 32 vCPUs (AMD EPYC).", "a search of a guest's sites under the faces on the learned potential PET-MAD, 2 runs (56 atoms): 40 to 56 s each on 16 vCPUs (AMD EPYC).", "a search of a guest's sites in the crystal on the learned potential PET-MAD (56 atoms): 167 s on 16 vCPUs (Intel Xeon).", "r²SCAN relaxation of the crystal with its guest, in VASP, 3 runs (57 atoms): 1,120 to 5,916 s each on 32 vCPUs (AMD EPYC).", "r²SCAN relaxation of the crystal with its guest, from a shake, in VASP (57 atoms): 8,216 s on 32 vCPUs (Intel Xeon)."]}